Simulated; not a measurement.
{"material": "amorphous Ge₁₄As₁₀S₄₆.₄Te₂₉.₆", "family": "chalcogenide glasses", "design": {"Ge": 14, "As": 10, "Sb": 0, "Si": 0, "Ga": 0, "chalcogens": {"S": 61, "Te": 39}}, "nominal_atomic_percent": {"Ge": 14, "As": 10, "S": 46.36, "Te": 29.64}, "method": "One small cell of this glass, which a learned potential quenched from the melt. r²SCAN-D3 in the DFT code relaxed the atoms without spin, in a cell whose volume the potential had set, and HSE06 was run on the result. A gap lies between a cell's highest filled and lowest empty levels at Γ. The gap without tail states leaves about four orbitals per hundred atoms out of each band. The formation energy is from the elements' crystals, with no correction. The quench is many orders of magnitude faster than any real melt's, and the glass has no hydrogen or pores, so a deposited film may be denser or lighter. This composition may crystallise or unmix when it is really melted. In tests r²SCAN-D3 lowered the potential's resting cells by 20 to 75 meV/atom, so the potential's structures are approximate.", "check_against_measurements": "None of these values has been checked against measurements.", "atoms_in_the_cell": {"As": 8, "Ge": 11, "S": 37, "Te": 24}, "shows_crystalline_order": false, "formation_energy_ev_per_atom": -0.075, "r2scan_gap_ev": 0.78, "r2scan_gap_without_tail_states_ev": 1.533, "hse06_gap_ev": 1.145, "hse06_gap_without_tail_states_ev": 2.031, "relaxation": {"converged": true, "steps": 28, "energy_change_ev": -2.977, "largest_force_left_ev_per_angstrom": 0.038}, "structure_from_the_learned_potential": {"cubic_cell_side_angstrom": 13.508, "positions_angstrom": {"As": [[11.449, 7.591, 0.473], [7.01, 8.553, 13.085], [0.336, 9.914, 12.528], [4.408, 5.686, 3.235], [0.202, 1.38, 1.103], [11.561, 3.573, 10.034], [11.076, 0.622, 8.727], [5.078, 7.176, 9.717]], "Ge": [[8.753, 7.069, 5.076], [11.324, 5.624, 5.372], [4.687, 1.449, 3.438], [9.733, 1.055, 11.791], [5.041, 1.713, 8.537], [8.281, 2.409, 9.083], [2.45, 2.008, 10.021], [7.873, 10.412, 5.858], [6.091, 13.488, 5.587], [10.94, 13.332, 1.399], [7.227, 9.599, 8.628]], "S": [[7.385, 7.143, 1.352], [9.065, 0.209, 0.254], [10.489, 8.525, 12.175], [4.924, 6.448, 11.9], [12.711, 13.028, 0.087], [7.956, 12.448, 4.937], [7.708, 1.602, 11.068], [3.009, 2.396, 7.856], [10.165, 6.907, 6.802], [5.563, 9.597, 0.914], [3.331, 4.729, 4.935], [10.606, 12.902, 10.555], [1.745, 3.838, 11.09], [5.647, 13.205, 7.754], [9.053, 0.778, 7.77], [5.918, 9.803, 6.805], [2.012, 10.735, 0.275], [9.153, 10.289, 7.699], [13.068, 9.09, 0.989], [11.437, 3.441, 5.896], [6.477, 3.355, 8.173], [6.232, 2.116, 4.927], [6.813, 6.051, 5.611], [7.945, 5.251, 11.843], [4.482, 1.341, 10.693], [9.608, 4.171, 9.076], [8.573, 9.113, 4.182], [10.432, 11.556, 2.633], [7.307, 7.515, 9.44], [11.856, 5.804, 10.396], [13.327, 6.498, 4.941], [4.396, 12.865, 4.261], [5.506, 7.209, 4.5], [11.017, 2.862, 12.143], [5.981, 4.686, 11.899], [9.935, 5.823, 3.615], [1.553, 0.412, 2.511]], "Te": [[8.687, 5.277, 0.637], [0.113, 3.156, 6.924], [13.056, 5.877, 12.542], [6.501, 11.013, 10.657], [4.081, 9.613, 10.4], [5.612, 12.114, 0.529], [11.733, 12.232, 6.323], [0.654, 6.316, 7.2], [12.5, 11.085, 3.857], [1.812, 10.033, 5.545], [0.619, 0.124, 6.375], [3.504, 9.809, 3.371], [11.677, 1.831, 2.787], [5.464, 1.615, 0.986], [1.808, 12.097, 8.444], [2.543, 7.373, 2.332], [3.214, 12.435, 12.567], [1.566, 7.812, 11.488], [2.896, 3.402, 13.28], [9.116, 10.163, 13.309], [0.724, 0.096, 10.505], [2.39, 2.667, 3.805], [1.076, 4.537, 1.528], [2.926, 7.924, 6.979]]}}, "structure_relaxed_by_dft": {"cubic_cell_side_angstrom": 13.508, "positions_angstrom": {"As": [[11.515, 7.587, 0.123], [7.377, 8.445, 13.236], [0.684, 9.748, 12.779], [4.622, 5.652, 3.613], [0.261, 1.417, 0.701], [11.425, 2.987, 9.721], [10.975, 0.592, 8.79], [5.17, 7.052, 9.71]], "Ge": [[8.881, 7.162, 4.931], [11.499, 5.695, 5.128], [4.417, 1.575, 3.417], [9.565, 1.035, 11.848], [4.899, 1.616, 8.411], [8.162, 2.425, 8.977], [2.375, 2.292, 9.876], [7.587, 10.348, 5.8], [5.755, 13.458, 5.535], [10.875, 0.19, 1.435], [7.188, 9.599, 8.644]], "S": [[7.426, 6.886, 1.42], [8.912, 0.402, 0.349], [10.737, 8.797, 11.918], [5.272, 6.367, 11.881], [12.553, 12.995, 0.208], [7.5, 12.316, 4.757], [7.607, 1.665, 11.01], [2.942, 2.375, 7.668], [10.406, 7.063, 6.551], [5.838, 9.534, 1.041], [3.247, 4.679, 5.112], [10.418, 12.896, 10.616], [2.037, 4.219, 10.703], [5.52, 13.116, 7.712], [9.026, 0.835, 7.7], [5.739, 9.812, 6.928], [2.064, 10.797, 0.699], [9.024, 10.215, 7.522], [13.12, 8.908, 1.048], [11.251, 3.541, 5.864], [6.315, 3.292, 8.107], [6.079, 2.046, 4.876], [7.15, 5.981, 5.736], [8.313, 5.268, 11.796], [4.32, 1.271, 10.534], [9.608, 4.089, 8.993], [8.226, 9.111, 4.065], [10.101, 12.1, 2.789], [7.347, 7.475, 9.293], [12.274, 6.469, 9.952], [0.105, 6.17, 4.932], [3.91, 13.074, 4.322], [5.493, 7.043, 5.171], [11.06, 2.672, 11.952], [6.361, 4.638, 11.665], [10.134, 6.076, 3.394], [1.6, 0.63, 2.243]], "Te": [[8.915, 5.127, 0.588], [13.404, 3.004, 6.797], [13.164, 5.901, 12.059], [6.521, 10.928, 10.743], [4.186, 9.454, 10.512], [5.667, 11.917, 0.659], [11.693, 12.052, 6.189], [13.505, 6.096, 7.596], [11.963, 10.931, 3.72], [1.41, 9.773, 5.91], [0.592, 13.404, 6.174], [3.496, 9.657, 4.116], [11.814, 2.417, 2.274], [5.602, 2.104, 1.196], [1.425, 12.296, 8.607], [2.951, 7.451, 2.614], [3.322, 12.239, 12.72], [1.997, 7.461, 12.146], [3.54, 2.976, 13.086], [9.505, 9.985, 0.136], [0.523, 0.564, 10.456], [2.11, 2.926, 3.704], [2.142, 4.564, 1.341], [1.973, 8.069, 7.963]]}}, "run_times": ["a learned potential's quench at 0.5 K/ps in LAMMPS, 4 melts to a run, 4 runs (399 to 401 atoms): 5,087 to 6,364 s each on 4 vCPUs (AMD EPYC).", "a learned potential's quench of 6 small cells in LAMMPS (80 atoms): 367 s on 4 vCPUs (AMD EPYC).", "r²SCAN-D3 relaxation, 6 runs (78 to 82 atoms): 122 to 375 s each on 16 vCPUs (AMD EPYC).", "r²SCAN-D3 single point, 6 runs (78 to 82 atoms): 7 to 15 s each on 16 vCPUs (AMD EPYC, Intel Xeon).", "HSE06 single point, 6 runs (78 to 82 atoms): 32 to 45 s each on 16 vCPUs (AMD EPYC, Intel Xeon)."]}